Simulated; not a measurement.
{"formula": "Co2RhTe6", "space_group": "C2/m", "property": "magnetic ground state among collinear orders", "method": {"name": "r²SCAN", "program": "dft", "known_error": "On metals of V to Ni other than oxides and halides in our tests, it told rightly whether a magnet has a net moment or is an antiferromagnet in 82 of 96, made strong magnets' net moments 14% too large on average, and gave moments to 13 of 22 that have no magnetic order. Its competing phases and elements may have used any of our builds. Put on one zero, their energies agreed within 0.13 meV per atom in nine of ten, but about one magnetic run in fifty ended in another state."}, "notes": ["The values leave out spin–orbit coupling."], "values": {"magnetic_order": "none", "kind_of_order_is_decided_in_this_method": true, "net_moment_μB_per_formula_unit": 0.0}, "structure": {"cell": {"a": 19.51, "b": 3.896, "c": 5.399, "beta": 90.24}, "sites": [["Co", "4i", 0.3402, 0, 0.4898], ["Rh", "2a", 0, 0, 0], ["Te", "4i", 0.1224, 0, 0.7812], ["Te", "4i", 0.2163, 0, 0.2742], ["Te", "4i", 0.453, 0, 0.7118]], "relaxed_in": "r²SCAN", "starting_structure": "a guess, made by putting other elements into another crystal's structure, and relaxing or resizing it with learned potentials"}, "ground_state": {"method": "r²SCAN", "program": "dft", "energy_above_hull_meV_per_atom": 14}, "notes_on_the_results": {"notes": ["No lower state came from starting with parallel or opposed spins."]}}